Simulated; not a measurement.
{"title": "Diffusion of Os through orthorhombic MoN, as an interstitial", "series": ["Guests in orthorhombic MoN, between the sites", "Os in conducting nitrides, between the sites"], "method": "Plane-wave PAW DFT in our DFT code, in a neutral periodic cell of the ideal crystal, of fixed size, at 0 K, with no zero-point energy or spin–orbit coupling. The learned potential PET-OMat-S 1.0 proposed starting structures, and gives none of the values. r²SCAN relaxed them with quicker settings: a 2×2×2 k-mesh, a smearing of 0.2 eV, coarser grids, larger cores for a host's late metals, and plane waves that fade out around 390 eV. r²SCAN's energies are single points at those structures, on a 7×7×6 mesh (interpolated from a coarser one) with that cutoff at 570 eV and a search for lower electronic and magnetic states, and are extrapolated from a smearing of 0.1 eV to none. PBEsol, RPBE and optB86b-vdW gave single points on the coarse mesh, with spin only where r²SCAN has moments and with those structures stretched to each one's own lattice, and take r²SCAN's correction for the mesh.", "search": "The potential found 23 forms and tried 98 paths between them. r²SCAN then made 23 relaxations, screened the saddles that could matter by single points, and made 15 climbing-image elastic bands, from bent starts. No saddle's vibrations were calculated. The search lets the guest push out a host atom that stays near, but adds no other defect to the ideal crystal. This is diffusion through the perfect lattice, while in a real film grain boundaries are often much faster.", "definitions": "The migration barrier is the highest saddle of the lowest path found on which the guest can travel without end, over the defect's lowest form. The highest saddle over the guest's own element is the solution energy plus the barrier. The guest comes from hexagonal close-packed Os. A relaxation volume is by how much the defect would swell the crystal at a fixed shape (which the bulk modulus also assumes), and directions are on the conventional cell's three axes.", "known_errors": "Interstitials' barriers in compounds haven't been checked against measurements. In tests, a final mesh 1.6 times as dense moved 9 barriers by 0.01 eV on average (0.4% of their size, and 0.03 eV at most), and 21 vacancies' formation energies by 0.03 eV on average (1.4% of their size, and 0.13 eV at most). Cells of twice the size moved 14 barriers by 0.09 eV on average (3.0% of their size, and 0.39 eV at most), and 12 vacancies' formation energies by 0.07 eV on average (2.3% of their size, and 0.29 eV at most). VASP in our DFT code's place moved 7 barriers by 0.01 eV on average (0.3% of their size, and 0.02 eV at most), and 4 vacancies' formation energies by 0.01 eV on average (0.3% of their size, and 0.02 eV at most). The search can miss a lower path or form. Of 53 routes that a test searched again, twice as hard and with other potentials, 4 ended with a saddle or a resting form over 0.1 eV lower, and 2 with one that much higher, by up to 23% of the barrier. ", "doubts": ["Some of these results are doubtful; see the notes after them."], "host": {"name": "orthorhombic MoN", "structure": "MnP type, a distortion of the NiAs stacking, as a model of the hexagonal δ phase, which is unstable at 0 K in r²SCAN", "space_group": "Pnma (62)", "r²SCAN lattice constants, Å": [5.619, 2.854, 5.016], "r²SCAN bulk modulus, GPa": 355, "supercell": "96 sites, at least 10.24 Å from their images", "formation energy, eV per atom": {"r²SCAN": -0.51, "PBEsol": -0.6, "RPBE": -0.22, "optB86b-vdW": -0.59}, "r²SCAN mean Bader charges, e": {"Mo": 1.48, "N": -1.48}, "r²SCAN chemical potentials, in eV from the pure elements'": {"Mo-rich": {"Mo": 0.0, "N": -1.03}, "N-rich": {"Mo": -1.03, "N": 0.0}}}, "values": {"migration barrier, eV": {"r²SCAN": 2.95, "PBEsol": 3.21, "RPBE": 2.84, "optB86b-vdW": 2.98}, "solution energy, eV": {"r²SCAN": 8.39, "PBEsol": 8.01, "RPBE": 7.58, "optB86b-vdW": 7.94}, "highest saddle over the guest's own element, eV": {"r²SCAN": 11.35, "PBEsol": 11.22, "RPBE": 10.42, "optB86b-vdW": 10.93}, "directions": "That barrier is for travel along [0 1 0] or any equivalent.", "migration barrier within the (1 0 0) plane or any equivalent, eV": {"r²SCAN": 3.16, "PBEsol": 3.48, "RPBE": 3.04, "optB86b-vdW": 3.23}, "migration barrier in all three dimensions, eV": {"r²SCAN": 3.23, "PBEsol": 3.79, "RPBE": 3.21, "optB86b-vdW": 3.48}, "agreement": "r²SCAN, PBEsol, RPBE and optB86b-vdW put the migration barrier from 2.84 to 3.21 eV, a spread of 13% of r²SCAN's value."}, "rates": {"about": "Each is log₁₀ of a rate in s⁻¹, as ν exp(−E/kT) with that functional's energy. ν is 3.8 THz, the frequency in a sine-shaped well of the limiting hop's r²SCAN height, length and mass. That leaves out the entropy and the number of equivalent hops, which can add two or more decades, and an error of 0.1 eV is 0.75 decades at 400 °C.", "one interstitial's passages over the highest saddle": {"100 °C": {"r²SCAN": -27.3, "PBEsol": -30.7, "RPBE": -25.8, "optB86b-vdW": -27.7}, "400 °C": {"r²SCAN": -9.5, "PBEsol": -11.4, "RPBE": -8.7, "optB86b-vdW": -9.8}, "800 °C": {"r²SCAN": -1.3, "PBEsol": -2.5, "RPBE": -0.8, "optB86b-vdW": -1.4}}}, "the lowest form, in r²SCAN": {"form": "The guest lies off the sites, 1.66 Å from the nearest.", "guest's nearest atoms' distances, Å": {"N": [1.9, 1.91, 1.92], "Mo": [2.47]}, "guest's Bader charge, e": 0.45, "guest's Bader volume, Å³": 11.6, "guest's moment, μB": 0.0, "relaxation volume, Å³": 22.5, "atoms around the guest (x y z from it, Å)": "N 0.11 1.64 -0.96; N 0.07 -1.63 -0.98; N -0.18 -0.01 1.91; Mo -1.54 -1.68 0.93; Mo -1.58 1.67 0.93; Mo -1.53 0.01 -1.94; Mo 1.57 1.64 0.99; Mo 1.56 -1.65 1.00; Mo 1.55 -0.01 -1.98; N 2.77 0.00 -0.03; N -2.92 0.00 -0.04; N -0.07 2.84 1.71; N -0.06 -2.89 1.71; N 0.00 -0.01 -3.43"}, "the highest saddle, in r²SCAN": {"on a hop in which": "the guest moves 1.5 Å, an atom of N moves 1.47 Å and an atom of Mo moves 1.04 Å", "guest's nearest atoms' distances, Å": {"N": [1.83], "Mo": [2.24, 2.26]}, "guest's Bader charge, e": -0.04, "guest's Bader volume, Å³": 14.4, "guest's moment, μB": 0.0, "relaxation volume, Å³": 24.8, "atoms around the guest (x y z from it, Å)": "N -1.80 -0.32 0.08; Mo 1.09 1.30 1.47; Mo 1.04 -0.48 -1.94; Mo 0.98 -1.86 1.18; N 2.26 1.10 -0.70; Mo -1.97 1.37 1.10; N -0.42 2.61 0.17; Mo -1.99 -0.28 -1.83; N -0.55 1.11 -2.43; Mo -1.92 -1.94 1.08; N 2.28 -1.77 -0.69; N -0.60 -1.76 -2.41; N -0.55 1.16 2.77; N 2.43 -0.31 1.91; N -0.40 -3.14 0.14; Mo 0.89 2.59 -1.63; N -0.55 -1.75 2.68; Mo -1.92 2.53 -1.39"}, "path": {"about": "Energies here are r²SCAN's with the quicker settings, over form A, which is the lowest with the final ones. These hops can be repeated without end, and each round advances the guest by 2.85 Å along [0 1 0] on average.", "forms": {"A": {"energy, eV": 0.0, "form": "The guest lies off the sites, 1.66 Å from the nearest."}, "B": {"energy, eV": 1.18, "form": "The guest lies off the sites, 1.1 Å from the nearest. Empty or shared site: Mo (1.1 Å from the guest). An atom of Mo (2.2 Å from the guest) lies off the sites, 1.95 Å from an atom of N."}, "C": {"energy, eV": 2.6, "form": "The guest is on a site of N, 0.34 Å from its centre. An atom of N lies off the sites, 1.83 Å from the guest."}}, "hops": [{"from": "A", "to": "B", "in which": "the guest moves 1.24 Å", "top, eV": 1.58}, {"from": "B", "to": "C", "in which": "the guest moves 1.5 Å, an atom of N moves 1.47 Å and an atom of Mo moves 1.04 Å", "top, eV": 2.9}, {"from": "C", "to": "B", "in which": "the guest moves 1.5 Å, an atom of N moves 1.47 Å and an atom of Mo moves 1.04 Å", "top, eV": 2.9}, {"from": "B", "to": "A", "in which": "the guest moves 1.24 Å", "top, eV": 1.58}]}, "notes_on_the_results": {"doubts": ["With the quicker settings the perfect supercell distorts by itself, and gains 0.07 eV. Its defects may distort it differently, so their energies are uncertain by about that much."]}, "run_times": ["r²SCAN relaxation of the perfect supercell, in our DFT code (96 atoms): 48 s on 16 vCPUs (AMD EPYC).", "r²SCAN single points at the full cutoff, on the fine mesh with a search for lower electronic states, and on the coarse mesh, in our DFT code (96 atoms): 927 s on 16 vCPUs (Intel Xeon).", "single points in PBEsol, RPBE, optB86b-vdW, in our DFT code (96 atoms): 85 s on 8 vCPUs (AMD EPYC).", "relaxations of a reference crystal or molecule in each functional, in our DFT code, 8 runs (1 to 8 atoms): 7 to 289 s each on 8 vCPUs (AMD EPYC, Intel Xeon).", "a search for forms and paths with the learned potential PET-OMat-S 1.0, which only proposes structures (97 atoms): 1,330 s on 8 vCPUs (AMD EPYC).", "a stretch of the search for the lowest path, which is many r²SCAN relaxations and elastic bands, in our DFT code (97 atoms): 379 s on one H100.", "r²SCAN single points at the full cutoff, on the fine mesh with a search for lower electronic states, and on the coarse mesh, in our DFT code, 5 runs (97 atoms): 35 to 47 s each on one H100.", "single points in PBEsol, RPBE, optB86b-vdW, in our DFT code (97 atoms): 27 s on one H100."]}